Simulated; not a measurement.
{"formula": "Au3(AsF6)2F6", "space_group": "P2_1/c", "property": "effective masses", "method": {"name": "r²SCAN+rVV10 without spin–orbit coupling or phonons, as the bare bands' conductivity masses, averaged over each edge's carriers at 300 K", "program": "The DFT code and BoltzTraP2 26.3.1"}, "notes": ["The layers lie in the bc plane.", "A carrier's mass is the harmonic mean over directions.", "The distance to the next band is the least at one k-point, among the states within 0.1 eV of the edge.", "Spin–orbit coupling on its heavy atoms can change the masses markedly.", "The moments are held in their order, which a real crystal may have lost at 300 K. Another order, even of nearly the same energy, can halve or double a heavy mass.", "Values are capped at 50 mₑ. A heavier mass is only rough, and the interpolation's noise can make it far too light.", "Coordinates of k are in the reciprocal axes of the conventional cell.", "The remaining notes are on the crystal's structure and ground state.", "Without a U, the gap in r²SCAN+rVV10 of a compound with moments on an open d shell can be several times too narrow.", "With spin–orbit coupling a gap in r²SCAN+rVV10 is usually too narrow, so it needn't be nearer the real one than the gap without.", "r²SCAN+rVV10 can choose the wrong magnetic order, or give one to a crystal that really has none."], "caution": "Some of these results are doubtful; see the notes after them.", "structure": {"cell": {"a": 8.798, "b": 8.215, "c": 9.839, "beta": 119.98}, "sites": [["Au", "2a", 0, 0, 0], ["Au", "4e", 0.1706, 0.1617, 0.3755], ["As", "4e", 0.3619, 0.6253, 0.2245], ["F", "4e", 0.0996, 0.2184, 0.6901], ["F", "4e", 0.1421, 0.5316, 0.7505], ["F", "4e", 0.1989, 0.1371, 0.9928], ["F", "4e", 0.1863, 0.6263, 0.2576], ["F", "4e", 0.2146, 0.0267, 0.5592], ["F", "4e", 0.2546, 0.7293, 0.5808], ["F", "4e", 0.4439, 0.0419, 0.8415], ["F", "4e", 0.4774, 0.7363, 0.8686], ["F", "4e", 0.486, 0.105, 0.3349]], "relaxed_in": "r²SCAN+rVV10", "starting_structure": "a guess, made by putting other elements into another crystal's structure, and relaxing or resizing it with learned potentials"}, "values": {"electron_mass_mₑ": 20, "electron_masses_by_direction_mₑ": {"along c": 11, "along b": 17, "normal to the bc plane": "over 50"}, "electron_mass_within_layers_mₑ": 13, "electron_density_of_states_mass_mₑ": 15, "effective_density_of_conduction_states_at_300_K_per_cm3": 1.5e+21, "conduction_bottom_at": "zone-boundary point k = (0.5, 0.5, −0.5)", "distance_to_the_next_conduction_band_of_its_spin_eV": 0.57, "hole_mass_mₑ": "over 50", "hole_masses_by_direction_mₑ": {"along c": "over 50", "along b": "over 50", "normal to the bc plane": "over 50"}, "hole_mass_within_layers_mₑ": "over 50", "hole_density_of_states_mass_mₑ": 20, "effective_density_of_valence_states_at_300_K_per_cm3": 2.3e+21, "valence_top_at": "zone-boundary point k = (0, 0.5, 0.5)", "distance_to_the_next_valence_band_of_its_spin_eV": 0.55}, "ground_state": {"method": "r²SCAN+rVV10", "program": "dft", "energy_above_hull_meV_per_atom": 0, "magnetic_order": "antiferromagnetic"}, "notes_on_the_results": {"notes": ["Electrons, whose edge lies at the zone-boundary point k = (0.5, 0.5, −0.5): 11.0 mₑ along c, 16.9 along b and 3700 normal to the bc plane, with a harmonic mean of 19.9. Within the layers the mass runs from 11.0 mₑ along c to 16.9 along b, with a harmonic mean of 13.3. Their density-of-states mass, with all bands and valleys, is 15.2 mₑ. At the edge's own wavevector, the next band of its spin lies 0.66 eV higher. Among the states within 0.1 eV of the edge, that vertical distance falls to about 0.57 eV.", "The valence band comes within 0.02 eV of its top at the zone-boundary point k = (0.5, 0.5, −0.5) too.", "Holes, whose edge lies at the zone-boundary point k = (0, 0.5, 0.5): 180 mₑ along c, 360 along b and 2900 normal to the bc plane, with a harmonic mean of 350. Within the layers the mass runs from 180 mₑ along c to 360 along b, with a harmonic mean of 240. Their band comes within 0.02 eV of that edge at the zone-boundary point k = (0.5, 0.5, −0.5), where the gap counts as direct. Their density-of-states mass, with all bands and valleys, is 20.2 mₑ. At the edge's own wavevector, the next band of its spin lies 0.57 eV lower. Among the states within 0.1 eV of the edge, that vertical distance falls to about 0.55 eV.", "HSE06 puts the conduction bottom at zone-boundary point k = (0, 0.5, 0.5), so the electrons' masses may differ from these.", "The gap of these bands, 1.21 eV, is well under HSE06's, 2.72, so their edges may be other states than the real ones, or have other shapes.", "The remaining notes are on the crystal's structure and ground state.", "The ground state's band edges weren't searched for again with spin–orbit coupling, so its gap with that may be too wide."], "on_the_method": {"known_error": "We have no test on magnets or on bands as narrow as its electrons' and holes', whose masses depend strongly on the functional, and whose real carriers often hop as small polarons."}}, "run_times": {"this_property": ["r²SCAN+rVV10 single point with band energies, 8 runs (46 atoms, 72 k-points, spin-polarised): from 67 s (bands at 1 k-point) to 3.7 min (bands at 160 k-points) on 16 vCPUs (AMD EPYC), summing to 22 min.", "BoltzTraP2, band interpolation and Boltzmann transport (46 atoms, 4 bands, 312 irreducible k-points): 3 s on 4 vCPUs (Intel Xeon).", "Together these used 5.9 vCPU-hours."]}}